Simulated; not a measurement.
{"title": "Rh dissolved in Ti₃SiC₂", "series": ["Guests in Ti₃SiC₂, between the sites", "Guests in Ti₃SiC₂, on the C site", "Guests in Ti₃SiC₂, on the Si site", "Guests in Ti₃SiC₂, on the Ti site", "Rh in conducting carbides, between the sites", "Rh in conducting carbides, on a metal's site", "Rh in conducting carbides, on a non-metal's site"], "method": "Plane-wave PAW DFT in our DFT code, in a neutral periodic cell of the ideal crystal, of fixed size, at 0 K, with no zero-point energy or spin–orbit coupling. The learned potential PET-OMat-S 1.0 proposed starting structures, and gives none of the values. r²SCAN relaxed them with quicker settings: a 2×2×2 k-mesh, a smearing of 0.2 eV, coarser grids, larger cores for a host's late metals, and plane waves that fade out around 390 eV. r²SCAN's energies are single points at those structures, on a 6×6×4 mesh (interpolated from a coarser one) with that cutoff at 450 eV and a search for lower electronic and magnetic states, and are extrapolated from a smearing of 0.1 eV to none. PBEsol, RPBE and optB86b-vdW gave single points on the coarse mesh, with spin only where r²SCAN has moments and with those structures stretched to each one's own lattice, and take r²SCAN's correction for the mesh.", "definitions": "A solution energy is that of putting one guest atom in the crystal, and is positive where that costs energy. The guest comes from face-centred cubic Rh. A removed host atom joins its own pure element (hexagonal close-packed Ti; diamond-cubic Si; diamond), so energies for different sites aren't for one equilibrium. A relaxation volume is by how much the defect would swell the crystal at a fixed shape (which the bulk modulus also assumes), from the cell's pressure. The strain energy is roughly what that swelling would take off the solution energy, and hasn't been taken off.", "known_errors": "These solution energies haven't been checked against measurements. In tests, a final mesh 1.6 times as dense moved 9 solution energies by 0.03 eV on average (0.9% of their size, and 0.06 eV at most). Cells of twice the size moved 15 solution energies by 0.05 eV on average (1.4% of their size, and 0.19 eV at most). VASP in our DFT code's place moved 9 solution energies by 0.01 eV on average (0.3% of their size, and 0.03 eV at most).", "host": {"name": "Ti₃SiC₂", "structure": "layered MAX phase", "space_group": "P6_3/mmc (194)", "r²SCAN lattice constants, Å": [3.067, 3.067, 17.681], "r²SCAN bulk modulus, GPa": 193, "supercell": "192 sites, at least 12.27 Å from their images", "formation energy, eV per atom": {"r²SCAN": -0.97, "PBEsol": -0.93, "RPBE": -0.86, "optB86b-vdW": -0.93}, "r²SCAN mean Bader charges, e": {"Ti": 1.63, "Si": -1.05, "C": -1.92}}, "sites": {"on the Ti site": {"solution energy, eV": {"against pure Ti": {"r²SCAN": 2.15, "PBEsol": 2.09, "RPBE": 2.01, "optB86b-vdW": 2.13}}, "agreement": "r²SCAN, PBEsol, RPBE and optB86b-vdW put it from 2.01 to 2.15 eV, a spread of 7% of r²SCAN's value.", "in r²SCAN": {"guest's nearest atoms' distances, Å": {"C": [2.19, 2.19, 2.19], "Si": [2.51, 2.52, 2.52]}, "guest's Bader charge, e": -0.19, "guest's Bader volume, Å³": 15.6, "guest's moment, μB": 0.0, "relaxation volume, Å³": -2.7, "those distances in the perfect crystal, Å": {"C": [2.09, 2.09, 2.09], "Si": [2.7, 2.7, 2.7]}, "guest's distance from the site, Å": 0.15, "largest move of a host atom, Å": 0.11, "strain energy of the fixed cell, eV": 0.0, "atoms around the guest (x y z from it, Å)": "C -1.56 0.90 1.26; C 0.00 -1.80 1.26; C 1.56 0.90 1.26; Si 1.44 -0.83 -1.88; Si -1.44 -0.84 -1.88; Si 0.01 1.67 -1.88; Ti -1.52 -2.64 0.14; Ti 1.52 -2.64 0.14; Ti 3.05 0.00 0.14; Ti 1.52 2.64 0.14; Ti -3.05 0.00 0.14; Ti -1.52 2.64 0.14; Ti -1.52 -0.88 2.52; Ti 0.00 1.76 2.52; Ti 1.52 -0.88 2.52", "each Wyckoff site's energy over the lowest, with the quicker settings, eV": [["2a", 1.93], ["4f", 0.0]]}}, "on the Si site": {"solution energy, eV": {"against pure Si": {"r²SCAN": 0.14, "PBEsol": 0.79, "RPBE": 0.29, "optB86b-vdW": 0.57}}, "agreement": "r²SCAN, PBEsol, RPBE and optB86b-vdW put it from 0.14 to 0.79 eV, a spread of 464% of r²SCAN's value.", "in r²SCAN": {"guest's nearest atoms' distances, Å": {"Si": [2.7, 2.7, 2.71, 2.72, 2.72, 2.72], "Ti": [2.76, 2.76, 2.77, 2.77, 2.77, 2.77]}, "guest's Bader charge, e": -1.27, "guest's Bader volume, Å³": 19.6, "guest's moment, μB": 0.0, "relaxation volume, Å³": 6.4, "those distances in the perfect crystal, Å": {"Ti": [2.7, 2.7, 2.7, 2.7, 2.7, 2.7], "Si": [3.07, 3.07, 3.07, 3.07, 3.07, 3.07]}, "guest's distance from the site, Å": 0.01, "largest move of a host atom, Å": 0.36, "strain energy of the fixed cell, eV": 0.01, "atoms around the guest (x y z from it, Å)": "Si -1.32 2.36 0.00; Si -2.70 -0.03 0.00; Si -1.37 -2.34 0.00; Si 2.72 -0.03 0.00; Si 1.39 -2.34 0.00; Si 1.35 2.36 0.00; Ti -1.50 0.87 -2.16; Ti -1.50 0.87 2.16; Ti 0.01 -1.74 -2.15; Ti 0.01 -1.74 2.16; Ti 1.52 0.87 2.15; Ti 1.52 0.87 -2.15"}}, "on the C site": {"solution energy, eV": {"against pure C": {"r²SCAN": 4.88, "PBEsol": 4.91, "RPBE": 4.55, "optB86b-vdW": 4.87}}, "agreement": "r²SCAN, PBEsol, RPBE and optB86b-vdW put it from 4.55 to 4.91 eV, a spread of 7% of r²SCAN's value.", "in r²SCAN": {"guest's nearest atoms' distances, Å": {"Ti": [2.22, 2.22, 2.22], "Si": [2.71, 2.71, 2.71]}, "guest's Bader charge, e": -1.36, "guest's Bader volume, Å³": 19.3, "guest's moment, μB": 0.0, "relaxation volume, Å³": 16.6, "those distances in the perfect crystal, Å": {"Ti": [2.09, 2.09, 2.09, 2.19, 2.19, 2.19]}, "guest's distance from the site, Å": 1.0, "largest move of a host atom, Å": 0.46, "strain energy of the fixed cell, eV": 0.07, "atoms around the guest (x y z from it, Å)": "Ti -1.91 -1.11 -0.24; Ti 0.01 2.21 -0.24; Ti 1.92 -1.10 -0.23; Si -1.46 0.85 -2.11; Si 0.00 -1.69 -2.11; Si 1.47 0.85 -2.11; Ti -1.56 0.91 2.26; Ti 0.01 -1.83 2.27; Ti 1.59 0.91 2.27; C -3.11 -0.01 1.00; C -1.54 2.70 1.00; C -1.55 -2.70 1.00; C 1.57 2.69 1.00; C 1.57 -2.70 1.00; C 3.13 0.00 1.00"}}, "added, as an interstitial": {"solution energy, eV": {"r²SCAN": -0.06, "PBEsol": 0.23, "RPBE": 0.1, "optB86b-vdW": 0.29}, "agreement": "r²SCAN, PBEsol, RPBE and optB86b-vdW put it from -0.06 to 0.29 eV, a spread of 583% of r²SCAN's value, and differ on its sign.", "in r²SCAN": {"form": "The guest lies off the sites, 1.06 Å from the nearest. Empty or shared site: Si (1.1 Å from the guest). An atom of Si lies off the sites, 2.28 Å from the guest.", "guest's nearest atoms' distances, Å": {"Si": [2.28, 2.37, 2.47, 2.73], "Ti": [2.49, 2.49, 2.8, 2.8]}, "guest's Bader charge, e": -1.54, "guest's Bader volume, Å³": 20.1, "guest's moment, μB": 0.0, "relaxation volume, Å³": 12.6, "atoms around the guest (x y z from it, Å)": "Si 1.50 -1.72 0.00; Si -1.39 1.92 0.00; Si 1.80 1.70 0.00; Ti -1.28 -0.11 2.14; Ti -1.28 -0.11 -2.14; Si -2.54 -1.01 0.00; Ti 1.86 -0.13 2.08; Ti 1.86 -0.13 -2.08; Ti 0.27 2.49 -2.05; Ti 0.27 2.49 2.05; C 0.30 0.74 -3.19; C 0.30 0.74 3.19; Ti 0.28 -2.81 2.02; Ti 0.28 -2.81 -2.02", "strain energy of the fixed cell, eV": 0.04}}}, "run_times": ["r²SCAN relaxation of the perfect supercell, in our DFT code (192 atoms): 189 s on 16 vCPUs (AMD EPYC).", "r²SCAN single points at the full cutoff, on the fine mesh with a search for lower electronic states, and on the coarse mesh, in our DFT code (192 atoms): 899 s on 32 vCPUs (AMD EPYC).", "single points in PBEsol, RPBE, optB86b-vdW, in our DFT code (192 atoms): 313 s on 8 vCPUs (AMD EPYC).", "relaxations of a reference crystal or molecule in each functional, in our DFT code, 10 runs (1 to 12 atoms): 5 to 29 s each on 8 vCPUs (AMD EPYC).", "a search for single sites' forms with the learned potential PET-OMat-S 1.0, which only proposes structures, 3 runs (192 atoms): 63 to 115 s each on 4 vCPUs (AMD EPYC, Intel Xeon).", "r²SCAN relaxations of one site, in our DFT code, 3 runs (192 atoms): 699 to 1,442 s each on 8 vCPUs (AMD EPYC 9755).", "r²SCAN single points at the full cutoff, on the fine mesh with a search for lower electronic states, and on the coarse mesh, in our DFT code, 8 runs (192 to 193 atoms): 54 to 67 s each on one H100.", "single points in PBEsol, RPBE, optB86b-vdW, in our DFT code, 4 runs (192 to 193 atoms): 15 to 45 s each on one H100.", "a search for forms and paths with the learned potential PET-OMat-S 1.0, which only proposes structures (193 atoms): 2,327 s on 8 vCPUs (AMD EPYC).", "a stretch of the search for the lowest path, which is many r²SCAN relaxations and elastic bands, in our DFT code (193 atoms): 831 s on one H100."]}